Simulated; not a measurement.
{"formula": "FrNbSe3", "space_group": "P6_3mc", "property": "Bader charges", "method": {"name": "r²SCAN+rVV10, with Bader's analysis of the density", "program": "our DFT code", "known_error": "In our tests on over 100 crystals, our DFT code's and VASP's mean charges of an element differed by 0.01 e in the median, and by about 0.3 e at most, in perchlorates, where our DFT code's match a calculation with all the electrons."}, "notes": ["A Bader charge is not an oxidation state: in a salt it's usually smaller, and in an alloy it also counts how the atoms share the space.", "Our own script averages the atoms' charges, and gives any maximum of the density on a bond between two like atoms of a non-metal or metalloid to those atoms.", "The values leave out spin–orbit coupling.", "The remaining notes are on the crystal's structure and ground state.", "Nearly all the compounds of Fr from which the hull is built are copies of like elements' compounds, so a missing competing phase is likelier than usual."], "caution": "The crystal's structure or ground state is in some doubt; see the notes after the results.", "structure": {"cell": {"a": 7.644, "c": 6.162}, "sites": [["Fr", "2b", "1/3", "2/3", 0], ["Nb", "2a", 0, 0, 0.1982], ["Se", "6c", 0.1593, 0.8407, 0.4987]], "relaxed_in": "r²SCAN+rVV10", "starting_structure": "a guess, made by putting other elements into another crystal's structure, with its cell estimated from like compounds, by learned potentials and a fit to DFT's volumes"}, "values": {"mean_charges_e": {"Fr": 0.83, "Nb": 1.72, "Se": -0.85}, "mean_basin_volumes_Å3": {"Fr": 40.0, "Nb": 13.3, "Se": 34.2}}, "ground_state": {"method": "r²SCAN+rVV10", "program": "our DFT code", "energy_above_hull_meV_per_atom": 0, "magnetic_order": "none"}, "notes_on_the_results": {"notes": ["The remaining notes are on the crystal's structure and ground state.", "The crystal's relaxation moved far from the starting structure.", "The crystal's relaxation began in space group P31c with 10 atoms in the primitive cell, and ended within 0.03 Å of the higher symmetry of space group P6_3mc.", "In r²SCAN+rVV10, a gap as narrow as this crystal's is often half the real one, or less."]}, "run_times": {"this_property": ["Our DFT code, r²SCAN+rVV10 single point with Bader charges (10 atoms, 150 k-points): 69 s on 4 vCPUs (Intel Xeon)."]}}